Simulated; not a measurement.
{"formula": "WAl3", "space_group": "C2/m", "property": "orbital make-up of the electronic states", "method": {"name": "r²SCAN, with Löwdin's projections of the states", "program": "our DFT code", "known_error": "In our tests on 61 crystals, our DFT code and VASP agreed within 0.05 eV on a centre and 1 point on a share nine times in ten, but another choice of orbitals often changes a share by 10 to 60% of itself, and typically moves a centre by 0.1 eV, or by 0.3 for an early metal's d and 0.7 for a metal's p."}, "notes": ["Our DFT code projects the states on free atoms' orbitals, made orthogonal by Löwdin's method, and our own script averages over energy, so counts and shares are approximate.", "A shell's centre is the mean energy of the middle 80% of its filled states, over all its element's atoms, and its marks are the means around their 10% and 90% points. Its count includes its share of the bonds, so a formally empty shell has one too.", "Energies are from the Fermi level, and states are counted down to −17 eV. A shell may have gaps between its marks, so its centre is a mean and needn't be a level. Weight in a distant band can pull a mark far out, and the centre too.", "Densities of states are of both spins, and are converged to about 5%, except beside narrow peaks and in dips. Those at the Fermi level are averaged over about 0.1 eV, so beside a steep edge they take in its tail.", "The rest of the states lies in shells that aren't named, such as most elements' outer s, or in no orbital, as between the atoms. Most metals' empty p shells aren't projected on, so their neighbours' counts and shares take in part of that weight.", "These states are calculated without spin–orbit coupling, which would split W 5d."], "caution": "The crystal's structure or ground state is in some doubt; see the notes after the results.", "structure": {"cell": {"a": 16.342, "b": 3.61, "c": 8.299, "beta": 102.08}, "sites": [["W", "4i", 0.0734, 0, 0.1779], ["W", "4i", 0.3063, 0, 0.2727], ["Al", "4i", 0.0642, 0, 0.6769], ["Al", "4i", 0.1876, 0, 0.9705], ["Al", "4i", 0.189, 0, 0.4788], ["Al", "4i", 0.3117, 0, 0.7807], ["Al", "4i", 0.433, 0, 0.5788], ["Al", "4i", 0.4397, 0, 0.0852]], "relaxed_in": "r²SCAN", "starting_structure": "a guess, made by putting other elements into another crystal's structure, and relaxing or resizing it with learned potentials"}, "values": {"filled_shells": {"W 5d": {"electrons_per_atom": 5.5, "centre_eV": -2.29, "lower_mark_eV": -5.3, "upper_mark_eV": -0.6}, "Al 3p": {"electrons_per_atom": 2.1, "centre_eV": -4.2, "lower_mark_eV": -8.5, "upper_mark_eV": -1.2}}, "states_at_the_fermi_level_per_eV_per_atom": 0.038, "mean_states_per_eV_per_atom_in_ranges_from_the_fermi_level": {"−1.5 to 0 eV": 0.49, "−0.3 to 0 eV": 0.22, "0 to 0.3 eV": 0.025, "0 to 1.5 eV": 0.28}, "shares_at_the_fermi_level_percent": {"Al 3p": 44, "W 5d": 39, "the rest": 17}, "states_at_the_fermi_level_per_eV_per_atom_of_its_element": {"W 5d": 0.059, "Al 3p": 0.022}}, "ground_state": {"method": "r²SCAN", "program": "our DFT code", "energy_above_hull_meV_per_atom": 0, "magnetic_order": "none"}, "notes_on_the_results": {"notes": ["Within 1.5 eV of the Fermi level the density of states, per eV and atom and averaged over about 0.1 eV, is highest (0.79) at the lower end of that range. Within 1.5 eV of the Fermi level it is lowest (0.022) at +0.10 eV.", "The remaining notes are on the crystal's structure and ground state.", "The ground state's bands, in r²SCAN, touch or overlap only slightly, and that functional can close a real gap."]}, "run_times": {"this_property": ["Our DFT code, r²SCAN single point with density of states (16 atoms, 500 k-points, 2,888-point k-mesh for the density of states): 59 s on 16 vCPUs (AMD EPYC)."]}}